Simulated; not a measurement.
{"material": "I-42d ZnGeP₂(110) on Ama2 Sr₂GeSe₄(100)", "family": "junctions of semiconductors and insulators", "design": {"substrate": "Sr2GeSe4", "film": "ZnGeP2", "fit": 1}, "method": "One abrupt interface between two stoichiometric slabs in vacuum, at 0 K, with the film strained to the substrate. Indices are on the axes of each space group's standard setting. Each crystal was relaxed beforehand in r²SCAN+rVV10 in VASP. The learned potential PET-MAD ranked its faces and endings, and with D3 chose the arrangement, and but for magnetic metals and some other magnets set the film's thinning and inner displacements and each slab's far face, which DFT holds as they are. r²SCAN+rVV10 in our DFT code (PAW, 480 eV, dipole correction) relaxed up to 6 Å on each side of the interface, and the same atoms of each slab alone, for up to three pairs of endings. The values are those of the pair with the highest work of separation less the cost of its two cuts, which is the potential's less what the bare slabs gain in DFT. Band edges are those of the unstrained bulk crystals in HSE06, plus any spin–orbit shift from r²SCAN in VASP, lined up by the atoms' potentials in each slab's middle, and followed to the interface along any field there.", "check_against_measurements": {"summary": "The valence offsets were compared with published measurements on 103 pairs, whatever face was measured, and the conduction offsets on 40, many of them derived from measured gaps. They were 0.91 and 0.93 eV off (root mean square). Half of the valence offsets were within 0.38 eV, but 19 missed by over 1 eV, and the worst by 3.9 eV. Sorted afterwards, those with a face that is said to be made neutral by a partly filled plane, or with a warning of a field, did no better than predicting no change, and those with a gap of over 6 eV were about 1.2 eV off. The work and the dipole are unchecked. About a fifth of the library was added after this comparison: most of its magnets, ordered alloys and semimetals, every crystal of over 24 atoms, and those with Pr, Nd or a noble gas.", "properties": {"valence offset": {"bar": "missed, with a mean error in a change of 0.92 eV, against a bar of 0.35 and 1.76 for predicting no change", "least_change_taken_as_resolved": "0.95 eV"}, "conduction offset": {"bar": "missed, with a mean error in a change of 0.70 eV, against a bar of 0.35 and 1.42 for predicting no change", "least_change_taken_as_resolved": "0.95 eV"}}}, "known_limit": "Our DFT code often warns that a k-mesh, which is shifted off Γ, lacks the crystal's symmetry. For 107 bulk crystals with that warning, the HSE06 gaps were within 0.1 eV of VASP's. Its effect on the slabs is untested.", "warnings": ["Nothing tests how far the two crystals would react in time, or whether this interface could be grown. Other faces, endings or oxygen contents can give very different values."], "caution": "Some of these results are doubtful; see the notes after them.", "substrate": {"formula": "Sr2GeSe4", "space_group": "Ama2", "lattice_lengths_A": [10.294, 10.559, 7.439], "face": "(100)", "cells_in_the_ending": 2, "outer_planes_before_relaxing": "Sr, Se₂ at 0.6 Å, Sr₂Ge₂Se₄ at 2.6 Å", "on_the_relaxed_bare_face": "each element's outermost atom lies at a depth of 0.0 Å for Sr, 0.2 Å for Se and 2.1 Å for Ge", "hse06_gap_eV": 2.63, "r2scan_rvv10_gap_without_spin_orbit_coupling_eV": 2.13, "spin_orbit_coupling_included": true, "bare_ionisation_energy_eV": 5.09, "bare_electron_affinity_eV": 2.46}, "film": {"formula": "ZnGeP2", "space_group": "I-42d", "lattice_lengths_A": [5.432, 5.432, 10.681], "face": "(110)", "cells_in_the_ending": 1, "outer_planes_before_relaxing": "ZnGeP₂, ZnGeP₂ at 1.9 Å", "on_the_relaxed_bare_face": "each element's outermost atom lies at a depth of 0.0 Å for P, 0.8 Å for Ge and 0.8 Å for Zn", "note": "The lattice lengths are the unstrained crystal's, and the bare levels the strained film's.", "hse06_gap_eV": 1.87, "r2scan_rvv10_gap_without_spin_orbit_coupling_eV": 1.39, "spin_orbit_coupling_included": true, "bare_ionisation_energy_eV": 5.64, "bare_electron_affinity_eV": 3.77}, "fit": "2 cells of ZnGeP₂(110) on 2 of Sr₂GeSe₄(100), with [1-10] along [001], in 78.6 Å² and 152 atoms; the film is strained by −1.1% and −3.2% in the plane and +1.1% along its normal", "values": {"valence_offset_eV": 1.07, "conduction_offset_eV": 0.31, "work_of_separation_J_per_m2": 0.64, "shortest_distance_across_A": 2.46, "interface_dipole_eV": 1.62, "alignment": "staggered (type II), with the lower conduction edge in Sr₂GeSe₄ and the higher valence edge in ZnGeP₂"}, "standard_errors": {}, "definitions": {"valence_offset_eV": "The film's valence edge less the substrate's.", "conduction_offset_eV": "The film's conduction edge less the substrate's.", "work_of_separation_J_per_m2": "The energy to part the interface into two relaxed slabs, with the film still strained.", "shortest_distance_across_A": "The shortest distance between an atom of the substrate and one of the film.", "interface_dipole_eV": "How far joining raises the film's levels against the substrate's, from where a common vacuum level puts them."}, "search": ["the learned potential PET-MAD, with D3's dispersion, relaxed 32 placings, and has a work of separation of 0.67 J/m² for this one", "Sr₂GeSe₄(100) is made neutral by a partly filled outer plane, and ends, before relaxing and in 2 cells of its face, in Sr, Se₂ at 0.6 Å, Sr₂Ge₂Se₄ at 2.6 Å", "ZnGeP₂ ends, before relaxing and in one cell of its face, in ZnGeP₂, ZnGeP₂ at 1.9 Å"], "other_endings": [], "bonding": "shortest distance across 2.46 Å (Ge–Se, the film's atom first); contacts within 1.17 times their covalent radii and 0.7 Å of both atoms' shortest: Ge–Se 2.5 per nm² at 2.46–2.52 Å, P–Sr 5.1 per nm² at 2.93–3.51 Å, Zn–Sr 1.3 per nm² at 3.15 Å", "structure": {"cell_A": [[4.284, 6.081, 0.0], [-8.632, 6.081, 0.0], [0.0, 0.0, 56.0]], "symbols": "Sr Se Se Sr Ge Se Se Sr Ge Se Se Se Se Sr Sr Se Se Sr Ge Se Se Sr Ge Se Se Se Se Sr Sr Se Se Sr Ge Se Se Sr Ge Se Se Se Se Sr Sr Se Se Sr Ge Se Se Sr Ge Se Se Se Se Sr P Zn Ge P P Zn Ge P P Zn Ge P P Zn Ge P P Zn Ge P P Zn Ge P P Zn Ge P P Zn Ge P P Zn Ge P P Zn Ge P P Zn Ge P P Zn Ge P P Zn Ge P P Zn Ge P P Zn Ge P P Zn Ge P P Zn Ge P P Zn Ge P P Zn Ge P P Zn Ge P P Zn Ge P P Zn Ge P P Zn Ge P P Zn Ge P", "substrate_atoms": 56, "positions_from_the_learned_potential_A": [[-8.51, 6.02, 6.54], [-5.49, 6.53, 6.86], [1.46, 6.85, 6.78], [0.64, 4.69, 8.85], [-4.46, 7.77, 8.6], [0.23, 1.73, 8.79], [-4.86, 10.13, 8.68], [-5.51, 4.27, 9.07], [-2.15, 1.95, 8.71], [-2.14, 7.58, 8.34], [-2.49, 4.26, 8.56], [-5.17, 6.9, 10.69], [1.23, 7.05, 10.69], [-4.35, 12.15, 11.24], [-2.14, 6.19, 11.16], [-0.35, 3.5, 11.86], [-2.53, 9.58, 11.86], [-4.61, 8.29, 13.81], [0.35, 4.64, 13.81], [-7.17, 6.77, 13.81], [2.68, 5.08, 13.81], [-2.43, 2.21, 13.81], [-6.11, 4.64, 13.81], [-0.72, 6.77, 13.81], [-3.78, 5.08, 13.81], [-0.35, 3.5, 15.76], [-2.53, 9.58, 15.76], [-8.63, 6.08, 16.38], [-2.17, 6.08, 16.38], [-5.22, 6.93, 17.01], [1.24, 6.93, 17.01], [0.73, 4.53, 18.96], [-4.38, 7.97, 18.96], [0.15, 1.6, 18.96], [-4.75, 10.32, 18.96], [-5.73, 4.53, 18.96], [-2.21, 1.89, 18.96], [-2.02, 7.69, 18.96], [-2.57, 4.23, 18.96], [-5.22, 6.93, 20.9], [1.24, 6.93, 20.9], [-8.52, 6.23, 21.62], [-2.0, 6.14, 21.53], [-0.09, 3.4, 22.18], [-2.66, 9.5, 21.94], [-5.08, 8.61, 23.59], [0.49, 4.61, 24.12], [-6.95, 6.45, 24.4], [2.74, 5.29, 24.24], [-2.47, 2.08, 24.17], [-6.06, 4.4, 23.85], [-0.79, 6.54, 24.34], [-3.76, 4.71, 23.6], [0.06, 2.93, 25.81], [-2.47, 9.0, 25.65], [-3.51, 6.04, 26.23], [-0.08, 2.97, 49.46], [-2.33, 6.91, 48.7], [1.83, 3.77, 48.71], [-4.43, 5.99, 49.19], [-3.17, 2.91, 47.15], [-0.94, 3.57, 47.28], [1.13, 6.69, 47.17], [-1.03, 5.89, 47.1], [-4.28, 5.94, 45.22], [2.22, 3.62, 45.18], [-2.1, 6.64, 45.19], [0.04, 2.86, 45.21], [-1.04, 5.9, 43.28], [1.14, 6.64, 43.26], [-1.0, 3.6, 43.26], [-3.17, 2.87, 43.25], [0.06, 2.87, 41.34], [-2.08, 6.65, 41.32], [2.23, 3.6, 41.32], [-4.27, 5.89, 41.3], [-3.18, 2.85, 39.39], [-1.0, 3.6, 39.38], [1.14, 6.65, 39.38], [-1.03, 5.91, 39.36], [-4.26, 5.92, 37.45], [2.23, 3.61, 37.44], [-2.09, 6.64, 37.44], [0.05, 2.85, 37.42], [-1.04, 5.9, 35.51], [1.14, 6.64, 35.5], [-1.0, 3.6, 35.5], [-3.17, 2.87, 35.48], [0.06, 2.87, 33.57], [-2.08, 6.65, 33.56], [2.23, 3.6, 33.56], [-4.27, 5.89, 33.54], [-3.2, 2.85, 31.59], [-1.02, 3.61, 31.62], [1.14, 6.63, 31.62], [-1.04, 5.92, 31.64], [-4.24, 5.88, 29.74], [-4.18, 3.55, 29.51], [-2.07, 6.7, 29.73], [0.06, 2.87, 29.7], [-1.04, 6.01, 27.79], [1.01, 7.02, 28.11], [-1.06, 3.7, 27.85], [-3.2, 3.09, 27.39], [-2.25, 9.05, 49.46], [-0.16, 0.83, 48.7], [-4.63, 3.77, 48.71], [2.03, 5.99, 49.19], [-5.35, 8.99, 47.15], [-3.11, 9.65, 47.28], [-5.33, 6.69, 47.17], [-7.49, 5.89, 47.1], [2.18, 5.94, 45.22], [-4.23, 3.62, 45.18], [0.08, 0.56, 45.19], [-2.14, 8.94, 45.21], [-7.5, 5.9, 43.28], [-5.31, 6.64, 43.26], [-3.17, 9.69, 43.26], [-5.34, 8.95, 43.25], [-2.12, 8.96, 41.34], [0.09, 0.56, 41.32], [-4.23, 3.6, 41.32], [2.19, 5.89, 41.3], [-5.36, 8.94, 39.39], [-3.17, 9.69, 39.38], [-5.32, 6.65, 39.38], [-7.49, 5.91, 39.36], [2.2, 5.92, 37.45], [-4.23, 3.61, 37.44], [0.09, 0.56, 37.44], [-2.13, 8.94, 37.42], [-7.5, 5.9, 35.51], [-5.31, 6.64, 35.5], [-3.17, 9.69, 35.5], [-5.34, 8.95, 35.48], [-2.12, 8.96, 33.57], [0.09, 0.56, 33.56], [-4.23, 3.6, 33.56], [2.19, 5.89, 33.54], [-5.36, 8.95, 31.59], [-3.16, 9.69, 31.6], [-5.33, 6.65, 31.64], [-7.5, 5.91, 31.63], [2.2, 5.87, 29.7], [2.27, 3.53, 29.49], [0.08, 0.57, 29.7], [-2.12, 9.0, 29.62], [-7.69, 6.04, 27.66], [-5.7, 6.99, 28.33], [-3.4, 9.82, 27.82], [-5.46, 9.02, 27.37]], "relaxed_positions_A": [[-8.51, 6.02, 6.54], [-5.49, 6.53, 6.86], [1.46, 6.85, 6.78], [0.64, 4.69, 8.85], [-4.46, 7.77, 8.6], [0.23, 1.73, 8.79], [-4.86, 10.13, 8.68], [-5.51, 4.27, 9.07], [-2.15, 1.95, 8.71], [-2.14, 7.58, 8.34], [-2.49, 4.26, 8.56], [-5.17, 6.9, 10.69], [1.23, 7.05, 10.69], [-4.35, 12.15, 11.24], [-2.14, 6.19, 11.16], [-0.35, 3.5, 11.86], [-2.53, 9.58, 11.86], [-4.61, 8.29, 13.81], [0.35, 4.64, 13.81], [-7.17, 6.77, 13.81], [2.68, 5.08, 13.81], [-2.43, 2.21, 13.81], [-6.11, 4.64, 13.81], [-0.72, 6.77, 13.81], [-3.78, 5.08, 13.81], [-0.35, 3.5, 15.76], [-2.53, 9.58, 15.76], [-8.63, 6.08, 16.38], [-2.17, 6.08, 16.38], [-5.22, 6.93, 17.01], [1.24, 6.93, 17.01], [0.73, 4.53, 18.96], [-4.38, 7.97, 18.96], [0.15, 1.6, 18.96], [-4.75, 10.32, 18.96], [-5.73, 4.53, 18.96], [-2.21, 1.89, 18.96], [-2.02, 7.69, 18.96], [-2.57, 4.23, 18.96], [-5.22, 6.93, 20.9], [1.24, 6.93, 20.9], [-8.53, 6.23, 21.63], [-2.01, 6.14, 21.54], [-0.13, 3.4, 22.16], [-2.67, 9.5, 21.93], [-5.06, 8.6, 23.64], [0.48, 4.62, 24.11], [-6.98, 6.45, 24.39], [2.74, 5.3, 24.23], [-2.48, 2.1, 24.22], [-6.07, 4.41, 23.85], [-0.8, 6.55, 24.34], [-3.77, 4.75, 23.62], [0.08, 2.95, 25.8], [-2.43, 9.0, 25.65], [-3.54, 6.02, 26.29], [-0.07, 2.97, 49.47], [-2.33, 6.91, 48.71], [1.84, 3.77, 48.72], [-4.42, 5.99, 49.21], [-3.16, 2.91, 47.17], [-0.93, 3.57, 47.3], [1.13, 6.69, 47.18], [-1.02, 5.89, 47.11], [-4.27, 5.93, 45.23], [2.23, 3.62, 45.19], [-2.09, 6.64, 45.2], [0.04, 2.86, 45.23], [-1.03, 5.89, 43.29], [1.15, 6.64, 43.27], [-0.99, 3.6, 43.28], [-3.16, 2.87, 43.26], [0.06, 2.87, 41.35], [-2.08, 6.64, 41.33], [2.23, 3.6, 41.33], [-4.26, 5.89, 41.32], [-3.18, 2.85, 39.41], [-0.99, 3.6, 39.39], [1.15, 6.64, 39.39], [-1.02, 5.91, 39.38], [-4.25, 5.91, 37.47], [2.24, 3.6, 37.45], [-2.08, 6.64, 37.45], [0.05, 2.85, 37.44], [-1.03, 5.89, 35.53], [1.15, 6.64, 35.51], [-0.99, 3.6, 35.51], [-3.16, 2.87, 35.5], [0.06, 2.87, 33.58], [-2.08, 6.64, 33.57], [2.23, 3.6, 33.57], [-4.26, 5.89, 33.55], [-3.19, 2.85, 31.6], [-1.01, 3.61, 31.63], [1.14, 6.62, 31.64], [-1.04, 5.92, 31.64], [-4.24, 5.88, 29.73], [-4.16, 3.54, 29.54], [-2.07, 6.7, 29.73], [0.07, 2.88, 29.7], [-1.03, 6.02, 27.78], [1.02, 7.02, 28.12], [-1.05, 3.71, 27.85], [-3.19, 3.08, 27.39], [-2.24, 9.05, 49.47], [-0.15, 0.83, 48.71], [-4.62, 3.77, 48.72], [2.04, 5.99, 49.21], [-5.34, 8.99, 47.17], [-3.11, 9.65, 47.3], [-5.33, 6.69, 47.18], [-7.48, 5.89, 47.11], [2.18, 5.93, 45.23], [-4.23, 3.62, 45.19], [0.08, 0.56, 45.2], [-2.13, 8.94, 45.23], [-7.49, 5.89, 43.29], [-5.31, 6.64, 43.27], [-3.17, 9.68, 43.28], [-5.34, 8.95, 43.26], [-2.11, 8.95, 41.35], [0.1, 0.56, 41.33], [-4.22, 3.6, 41.33], [2.2, 5.89, 41.32], [-5.35, 8.94, 39.41], [-3.17, 9.68, 39.39], [-5.31, 6.64, 39.39], [-7.48, 5.91, 39.38], [2.21, 5.91, 37.47], [-4.22, 3.6, 37.45], [0.09, 0.56, 37.45], [-2.12, 8.93, 37.44], [-7.49, 5.89, 35.53], [-5.31, 6.64, 35.51], [-3.17, 9.68, 35.51], [-5.34, 8.95, 35.5], [-2.11, 8.95, 33.58], [0.1, 0.56, 33.57], [-4.22, 3.6, 33.57], [2.2, 5.89, 33.55], [-5.36, 8.94, 31.6], [-3.16, 9.68, 31.61], [-5.33, 6.64, 31.66], [-7.5, 5.91, 31.63], [2.2, 5.86, 29.71], [2.29, 3.52, 29.5], [0.08, 0.57, 29.7], [-2.11, 9.01, 29.63], [-7.69, 6.05, 27.65], [-5.71, 7.01, 28.34], [-3.38, 9.83, 27.84], [-5.44, 9.02, 27.36]], "largest_force_eV_per_A": 0.043}, "notes_on_the_results": {"warnings": ["Sr₂GeSe₄'s bare levels, and so the dipole, are those of its partly filled plane, and may be far from a real surface's. So may the line-up, where the crystals hardly bond.", "The joined cell has rearranged, moving an atom of Sr in Sr₂GeSe₄ by 1.4 Å, and another search could end elsewhere."]}, "run_times": ["structure search with the learned potential PET-MAD and D3 (152 atoms): 383 s on 16 vCPUs (AMD EPYC).", "r²SCAN+rVV10 potentials and edges of a bulk crystal in our DFT code, 2 runs (8 to 14 atoms): 5 to 10 s each on 16 vCPUs (AMD EPYC).", "HSE06 band edges of a bulk crystal in our DFT code, 2 runs (8 to 14 atoms): 21 to 34 s each on 16 vCPUs (AMD EPYC).", "r²SCAN+rVV10 relaxation of a slab in our DFT code, 3 runs (56 to 152 atoms): 42 to 159 s each on 16 vCPUs (AMD EPYC).", "r²SCAN+rVV10 single point of a slab in our DFT code, 3 runs (56 to 152 atoms): 31 to 325 s each on 16 vCPUs (AMD EPYC, Intel Xeon)."]}